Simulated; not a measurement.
{"formula": "Tl2In3At5", "space_group": "C2/m", "property": "relaxed structure and formation energy", "method": {"name": "r²SCAN+rVV10", "program": "our DFT code", "known_error": "On compounds with a large volume per atom in our tests, it missed measured formation enthalpies by 0.06 eV per atom and volumes by 1.7% on average."}, "notes": ["A learned potential took the relaxation's first steps, and DFT finished it. No distortion of lower symmetry was looked for, except any that an order of spins or orbitals brings, so the crystal may be unstable against one.", "The values with spin–orbit coupling rest on a further run, with no atom moved. All the others leave it out. In our tests on six compounds, our DFT code and VASP differed by 0.01 eV per atom on average in the coupling's effect on the formation energy.", "The hull is built from a list of measured and predicted phases of these elements, in the same method. Most of those were relaxed by a learned potential and then loosely by DFT, which in a few left the potential's cell as it was.", "A label such as In1 counts that element's sites, in the structure's order.", "Our list of phases has no other structure of this formula, so none was compared.", "Nearly all the compounds of At from which the hull is built are copies of like elements' compounds, so a missing competing phase is likelier than usual.", "Spin–orbit coupling, left out unless a result names it, is strong in At. In our r²SCAN tests it raised four astatides' formation energies by 0.2 eV per At atom, lowered KAtF₄'s by as much, and narrowed the astatides' gaps by up to 0.9 eV.", "Astatine has no stable isotope, so this crystal is radioactive.", "Its two gaps alone don't show whether spin–orbit coupling has inverted the bands.", "Without spin–orbit coupling, a narrow gap in r²SCAN+rVV10 of a compound of Sb, Te, Hg or Tl can be too wide as well as too narrow.", "With spin–orbit coupling a gap in r²SCAN+rVV10 is usually too narrow, unless the bands are inverted, so it needn't be nearer the real one than the gap without."], "structure": {"cell": {"a": 16.444, "b": 4.959, "c": 12.122, "beta": 119.44}, "sites": [["Tl", "4i", 0.3986, 0, 0.6014], ["In", "2a", 0, 0, 0], ["In", "4i", 0.1967, 0, 0.7996], ["At", "2c", 0, 0, 0.5], ["At", "4i", 0.2012, 0, 0.2966], ["At", "4i", 0.3994, 0, 0.0974]], "relaxed_in": "r²SCAN+rVV10", "before_relaxation": {"source": "a guess, made by putting other elements into another crystal's structure, with its cell estimated from like compounds, by learned potentials and a fit to DFT's volumes", "space_group": "C2/m", "cell": {"a": 16.646, "b": 5.025, "c": 12.296, "beta": 119.45}, "sites": [["Tl", "4i", 0.3973, 0, 0.609], ["In", "2a", 0, 0, 0], ["In", "4i", 0.1894, 0, 0.8016], ["At", "2c", 0, 0, 0.5], ["At", "4i", 0.2058, 0, 0.2905], ["At", "4i", 0.3986, 0, 0.0889]]}}, "values": {"formation_energy_eV_per_atom": -0.429, "energy_above_hull_meV_per_atom": 38, "band_gap_eV": 1.07, "gap_is_direct": true, "least_direct_gap_eV": 1.07, "density_g_per_cm3": 6.96, "volume_Å3_per_atom": 43.04, "magnetic_order": "none", "formation_energy_with_spin_orbit_eV_per_atom": -0.325, "band_gap_with_spin_orbit_eV": 0.72, "least_direct_gap_with_spin_orbit_eV": 0.72, "dimensions_of_bonding": 3, "is_polar": false, "nearest_neighbours_Å": {"In–At": 3.48, "Tl–At": 3.52}, "neighbours": {"Tl": "6 At (3 at 3.52 and 3 at 3.53 Å) [TlAt₆ octahedron]", "In1": "6 At at 3.49 Å [InAt₆ octahedron]", "In2": "6 At (3 at 3.48, 2 at 3.50 and 1 at 3.51 Å) [InAt₆ octahedron]", "At1": "2 In at 3.48 Å and 4 Tl at 3.53 Å", "At2": "3 In (1 at 3.49 and 2 at 3.50 Å) and 3 Tl at 3.52 Å", "At3": "5 In (2 at 3.48, 2 at 3.49 and 1 at 3.51 Å) and 1 Tl at 3.53 Å"}, "lowest_mixture_of_other_formulas": [{"formula": "InAt", "space_group": "Cmcm", "share_of_atoms": 0.6, "formation_energy_eV_per_atom": -0.39, "structure_is_by_analogy": true}, {"formula": "TlAt", "space_group": "Cmcm", "share_of_atoms": 0.4, "formation_energy_eV_per_atom": -0.584, "structure_is_by_analogy": true}], "energy_above_that_mixture_meV_per_atom": 38}, "notes_on_the_results": {"notes": ["The formation energy is relative to hcp Tl, fcc In and solid At₂ (a calculated form, as the solid has never been made).", "The relaxed crystal is itself among the listed phases, one built by analogy with a form of Tl₂In₃I₅.", "No moments survive from a start with parallel spins.", "The band gap is direct, at the zone-boundary point k = (0.5, 0.5, −0.5). The conduction bands are as low at the zone-boundary point k = (1, 0, −0.5), to within 0.01 eV. Here k is in the reciprocal axes of the conventional cell."]}, "run_times": {"relaxation_and_ground_state": ["The learned potential PET-MAD, first guess at the structure, which DFT may not use (10 atoms): 8 s on 4 vCPUs (AMD EPYC).", "Our DFT code, r²SCAN+rVV10 single point, 2 runs (10 atoms, 24 k-points): 34 s and 1.8 min (spin-polarised) on 4 vCPUs (Intel Xeon).", "Our DFT code, r²SCAN+rVV10 relaxation, 2 runs (10 atoms): 84 s (108 k-points, 5 steps) and 4.0 min (24 k-points, 18 steps) on 16 vCPUs (Intel Xeon).", "Our DFT code, r²SCAN+rVV10 single point with band energies, 2 runs (10 atoms, 24 k-points): 13 s (bands at 42 k-points) and 21 s (bands at 64 k-points) on 16 vCPUs (Intel Xeon).", "Our DFT code, r²SCAN+rVV10+SOC single point with band energies, 2 runs (10 atoms, 24 k-points): 65 s (bands at 7 k-points) and 16 min (with a search for the band edges over many further k-points) on 16 vCPUs (Intel Xeon).", "Together these used 6.2 vCPU-hours."]}}